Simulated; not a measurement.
{"material": "amorphous Si₅₆Al₂₅Ta₁₉ oxynitride with 29% N", "family": "silicate, aluminate and oxynitride glasses", "design": {"Al": 25, "Mg": 0, "Sr": 0, "La": 0, "Y": 0, "Sc": 0, "Ta": 19, "Ti": 0, "nitrogen": 29}, "nominal_atomic_percent": {"Si": 20.58, "Al": 9.19, "Ta": 6.98, "O": 44.9, "N": 18.34}, "method": "One small cell of this glass, which a learned potential quenched from the melt. r²SCAN in the DFT code relaxed the atoms without spin, in a cell whose volume the potential had set, and HSE06 was run on the result. A gap lies between a cell's highest filled and lowest empty levels at Γ, so tail and defect states count. The formation energy is from the elements' crystals and O₂ and N₂ molecules, with no correction. The quench is many orders of magnitude faster than any real melt's, and the glass has no hydrogen or pores, so a deposited film may be denser or lighter. This composition may crystallise, unmix or lose nitrogen when it is really melted.", "check_against_measurements": "None of these values has been checked against measurements.", "atoms_in_the_cell": {"Al": 7, "N": 15, "O": 37, "Si": 17, "Ta": 6}, "shows_crystalline_order": false, "formation_energy_ev_per_atom": -2.357, "r2scan_gap_ev": 3.216, "hse06_gap_ev": 4.149, "relaxation": {"converged": true, "steps": 6, "energy_change_ev": -0.184, "largest_force_left_ev_per_angstrom": 0.048}, "structure_from_the_learned_potential": {"cubic_cell_side_angstrom": 10.343, "positions_angstrom": {"Al": [[5.468, 0.035, 4.279], [7.38, 9.498, 6.572], [5.604, 3.146, 10.317], [8.747, 3.716, 7.183], [7.833, 7.38, 4.632], [6.046, 8.766, 1.688], [3.072, 3.478, 8.015]], "N": [[2.654, 8.357, 3.66], [4.332, 1.374, 3.943], [3.874, 1.922, 7.19], [9.295, 4.168, 8.91], [4.03, 6.172, 4.673], [8.741, 5.364, 6.257], [5.301, 9.237, 0.097], [4.62, 6.902, 9.008], [9.601, 6.494, 0.122], [9.049, 10.214, 6.796], [5.688, 1.63, 9.306], [9.878, 3.59, 3.523], [5.807, 2.496, 1.691], [1.423, 0.449, 7.795], [9.286, 6.621, 3.644]], "O": [[1.976, 0.483, 2.632], [5.727, 5.248, 6.567], [1.375, 5.46, 5.071], [6.433, 0.001, 2.719], [1.655, 2.16, 4.581], [3.74, 9.674, 8.203], [7.572, 7.7, 6.512], [9.69, 0.95, 4.373], [9.942, 3.061, 6.033], [4.432, 4.0, 9.148], [7.596, 6.208, 8.653], [2.928, 10.055, 5.744], [1.61, 3.262, 8.924], [0.389, 8.738, 2.143], [9.732, 1.685, 9.292], [4.945, 7.572, 2.314], [6.7, 4.549, 9.946], [0.525, 9.025, 5.113], [5.218, 8.684, 4.584], [6.283, 0.402, 5.825], [10.053, 9.013, 9.665], [2.39, 7.498, 6.257], [6.649, 6.212, 4.269], [0.209, 3.127, 0.87], [7.69, 8.13, 1.773], [7.408, 0.394, 0.434], [8.224, 9.118, 4.638], [3.072, 4.906, 6.979], [9.925, 7.203, 7.842], [7.14, 2.906, 7.133], [8.413, 1.968, 2.14], [8.475, 4.543, 1.275], [3.233, 3.035, 2.593], [6.677, 10.04, 8.14], [5.45, 3.866, 4.151], [1.802, 7.433, 9.353], [2.74, 8.909, 0.969]], "Si": [[2.973, 0.431, 7.223], [5.494, 5.319, 4.914], [2.734, 1.683, 3.453], [0.151, 3.13, 9.562], [2.758, 5.958, 5.809], [8.505, 6.621, 7.346], [9.549, 9.926, 5.204], [2.112, 8.746, 5.246], [8.428, 5.131, 10.02], [1.966, 9.215, 2.333], [4.823, 2.791, 3.072], [0.195, 7.457, 9.35], [7.015, 1.268, 1.77], [0.054, 2.361, 4.631], [6.219, 0.059, 9.696], [4.25, 7.642, 3.758], [9.32, 3.305, 1.926]], "Ta": [[9.932, 5.153, 4.722], [10.115, 0.107, 8.395], [5.597, 5.472, 8.459], [5.816, 1.607, 7.392], [3.607, 8.43, 9.62], [9.371, 7.46, 1.869]]}}, "structure_relaxed_by_dft": {"cubic_cell_side_angstrom": 10.343, "positions_angstrom": {"Al": [[5.447, 0.028, 4.325], [7.387, 9.501, 6.616], [5.603, 3.151, 10.304], [8.754, 3.699, 7.202], [7.805, 7.376, 4.634], [6.042, 8.777, 1.695], [3.062, 3.488, 7.997]], "N": [[2.697, 8.408, 3.653], [4.322, 1.355, 3.914], [3.867, 1.927, 7.204], [9.308, 4.168, 8.934], [4.019, 6.168, 4.646], [8.768, 5.345, 6.262], [5.298, 9.216, 0.091], [4.643, 6.896, 8.964], [9.596, 6.514, 0.163], [9.061, 10.186, 6.791], [5.699, 1.622, 9.323], [9.859, 3.58, 3.543], [5.796, 2.496, 1.687], [1.406, 0.463, 7.793], [9.285, 6.618, 3.627]], "O": [[1.965, 0.499, 2.616], [5.719, 5.227, 6.535], [1.363, 5.463, 5.01], [6.419, 0.015, 2.747], [1.645, 2.161, 4.586], [3.724, 9.675, 8.228], [7.597, 7.692, 6.51], [9.678, 0.94, 4.359], [9.957, 3.021, 6.074], [4.46, 3.998, 9.106], [7.601, 6.208, 8.655], [2.94, 10.046, 5.779], [1.621, 3.26, 8.936], [0.433, 8.71, 2.103], [9.727, 1.701, 9.279], [4.95, 7.565, 2.304], [6.701, 4.563, 9.959], [0.535, 9.033, 5.086], [5.245, 8.663, 4.588], [6.278, 0.375, 5.869], [10.063, 9.005, 9.663], [2.365, 7.496, 6.235], [6.646, 6.194, 4.252], [0.212, 3.132, 0.886], [7.693, 8.143, 1.775], [7.408, 0.384, 0.459], [8.235, 9.1, 4.605], [3.017, 4.899, 6.939], [9.938, 7.174, 7.869], [7.117, 2.939, 7.176], [8.415, 1.973, 2.13], [8.467, 4.552, 1.296], [3.213, 3.052, 2.608], [6.678, 10.067, 8.164], [5.423, 3.864, 4.134], [1.822, 7.445, 9.355], [2.765, 8.948, 0.94]], "Si": [[2.965, 0.445, 7.239], [5.478, 5.31, 4.89], [2.718, 1.688, 3.449], [0.165, 3.123, 9.584], [2.733, 5.964, 5.775], [8.525, 6.609, 7.348], [9.541, 9.917, 5.197], [2.117, 8.755, 5.233], [8.414, 5.119, 10.035], [2.002, 9.237, 2.31], [4.797, 2.782, 3.062], [0.212, 7.465, 9.368], [7.008, 1.27, 1.785], [0.039, 2.352, 4.656], [6.216, 0.064, 9.722], [4.261, 7.644, 3.751], [9.317, 3.315, 1.932]], "Ta": [[9.912, 5.174, 4.695], [10.112, 0.114, 8.404], [5.618, 5.473, 8.43], [5.817, 1.615, 7.405], [3.621, 8.413, 9.611], [9.383, 7.487, 1.861]]}}, "run_times": ["a learned potential's quench at 7 K/ps in LAMMPS, 4 melts to a run, 4 runs (400 atoms): 2,966 to 3,001 s each on 4 vCPUs (AMD EPYC).", "a learned potential's quench of 6 small cells in LAMMPS (82 atoms): 177 s on 4 vCPUs (AMD EPYC).", "r²SCAN relaxation, 6 runs (79 to 82 atoms): 32 to 54 s each on 16 vCPUs (Intel Xeon).", "r²SCAN single point, 6 runs (79 to 82 atoms): 8 to 11 s each on 16 vCPUs (Intel Xeon).", "HSE06 single point, 6 runs (79 to 82 atoms): 16 to 26 s each on 16 vCPUs (Intel Xeon)."]}